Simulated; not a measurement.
{"formula": "Mn6Ga5", "space_group": "P6_3/mmc", "property": "Bader charges", "method": {"name": "r²SCAN, with Bader's analysis of the density", "program": "our DFT code", "known_error": "In our tests on over 100 crystals, our DFT code's and VASP's mean charges of an element differed by 0.01 e in the median, and by about 0.3 e at most, in perchlorates, where our DFT code's match a calculation with all the electrons."}, "notes": ["Sites are numbered by element in the order of the structure's list, and are given only where an element's atoms differ by 0.05 e or more.", "A range is over the atoms of one site, which the magnetic order or its distortion makes unlike.", "A Bader charge is not an oxidation state: in a salt it's usually smaller, and in an alloy it also counts how the atoms share the space.", "Our own script averages the atoms' charges, and gives any maximum of the density on a bond between two like atoms of a non-metal or metalloid to those atoms.", "Electrons between the atoms, as in an electride, count as an atom's unless the density has a maximum there.", "The remaining notes are on the crystal's structure and ground state.", "r²SCAN can give a metal moments that are too large, or that the real one lacks, and can choose the wrong order.", "r²SCAN's large moments on Mn made several metals' volumes over 5% too large in our tests."], "caution": "The crystal's structure or ground state is in some doubt; see the notes after the results.", "values": {"mean_charges_e": {"Mn": 0.34, "Ga": -0.41}, "charges_of_unlike_sites_e": {"Mn1": 0.3, "Mn2": 0.38, "Ga1": -0.38, "Ga2": -0.35, "Ga3": {"from": -0.46, "to": -0.39}}, "mean_basin_volumes_Å3": {"Mn": 12.9, "Ga": 17.0}}, "structure": {"cell": {"a": 8.381, "c": 5.334}, "sites": [["Mn", "6g", 0.5, 0, 0], ["Mn", "6h", 0.1552, 0.3104, 0.25], ["Ga", "2a", 0, 0, 0], ["Ga", "2c", "1/3", "2/3", 0.25], ["Ga", "6h", 0.7988, 0.5976, 0.25]], "relaxed_in": "r²SCAN", "starting_structure": "a guess, made by putting other elements into another crystal's structure, and relaxing or resizing it with learned potentials"}, "ground_state": {"method": "r²SCAN", "program": "our DFT code", "energy_above_hull_meV_per_atom": 32, "magnetic_order": "antiferromagnetic"}, "notes_on_the_results": {"notes": ["The remaining notes are on the crystal's structure and ground state.", "Learned potentials relaxed some other structures of this formula and put them higher, and DFT didn't calculate them, so one may still be lower.", "In its magnetic order, a distortion strains the crystal by up to 0.5% and shifts atoms by up to 0.06 Å, which is averaged out in the structure that is given."]}, "run_times": {"this_property": ["Our DFT code, r²SCAN single point with Bader charges (44 atoms, 162 k-points, spin-polarised): 7.1 min on 16 vCPUs (AMD EPYC)."]}}